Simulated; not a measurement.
{"material": "Pm-3m ThTe(100) on I4/mmm Sr₂TiO₄(001)", "family": "metals on semiconductors and insulators", "design": {"substrate": "Sr2TiO4", "film": "ThTe", "fit": 1}, "method": "One abrupt interface between two stoichiometric slabs in vacuum, at 0 K, with the film strained to the substrate. Indices are on the axes of each space group's standard setting. Each crystal was relaxed beforehand in r²SCAN+rVV10 in VASP. The learned potential PET-MAD ranked its faces and endings, and with D3 chose the arrangement, and but for magnetic metals and some other magnets set the film's thinning and inner displacements and each slab's far face, which DFT holds as they are. r²SCAN+rVV10 in our DFT code (PAW, 480 eV, dipole correction) relaxed up to 6 Å on each side of the interface, and the same atoms of each slab alone, for up to three pairs of endings. The values are those of the pair with the highest work of separation less the cost of its two cuts, which is the potential's less what the bare slabs gain in DFT. Band edges are those of the unstrained bulk crystals in HSE06, plus any spin–orbit shift from r²SCAN in VASP, lined up by the atoms' potentials in each slab's middle, and followed to the interface along any field there.", "check_against_measurements": {"summary": "The barriers were compared with published measurements on 249 pairs, whatever face was measured and with a pair's two barriers related by its measured gap, and were 0.45 eV off for electrons and 0.53 for holes (root mean square), with the largest misses on wide gaps. Their differences between two substrates under one metal beat predicting none, though for electrons only narrowly without the gaps of over 5 eV, but those between two metals on one substrate didn't: they were 0.44 eV off against 0.38, though 70% of those measured at 0.2 eV or more had the right sign. The works were compared with those of 62 pairs, mostly from liquid drops on ceramics or glass and then raised by 28% (the median by which the solid metals' calculated surface energies exceed their liquids' measured surface tensions), and were 0.76 J/m² too high on average, most of all on nitrides, SiC and diamond, and their differences were worse than predicting none (1.04 against 0.54 J/m²). The dipole is unchecked. Where two metals' barriers were calculated to differ by 0.65 eV or more, the measured difference was typically a third of that, so a ranking of metals is the calculation's, and may not hold in real contacts. The 25 electron barriers that were calculated at 0.6 eV or less, with 1.5 eV or more for holes, were 0.5 eV too low on average. About a fifth of the library was added after this comparison: most of its magnets, ordered alloys and semimetals, every crystal of over 24 atoms, and those with Pr, Nd or a noble gas. Eleven electron barriers with those metals, seven of them Cr's, were then 0.77 eV off, or 0.43 without Cr on BN, which was 2.2 eV too low. Three more were stopped unfinished.", "properties": {"electron barrier": {"bar": "missed, with an error in a change of substrate of 0.63 eV, against a bar of 0.40 and 1.31 for predicting no change", "least_change_taken_as_resolved": "0.65 eV"}, "hole barrier": {"bar": "missed, with an error in a change of substrate of 0.80 eV, against a bar of 0.40 and 1.71 for predicting no change", "least_change_taken_as_resolved": "0.8 eV"}}, "failed": {"a barrier's change between two metals on one substrate": "an error of 0.44 eV, against a bar of 0.40 and 0.38 for predicting no change", "work of separation": "an error in a change of 1.04 J/m², against a bar of 0.45 and 0.54 for predicting no change"}}, "known_limit": "Against measurements of liquid metals on crystals with a gap, this method's works of separation did worse than predicting no change. They are those of ideal, clean faces, and can be many times the measured ones, above all on diamond, SiC and nitrides. Our DFT code often warns that a k-mesh, which is shifted off Γ, lacks the crystal's symmetry. For 107 bulk crystals with that warning, the HSE06 gaps were within 0.1 eV of VASP's. Its effect on the slabs is untested.", "warnings": ["Nothing tests how far the two crystals would react in time, or whether this interface could be grown. Other faces, endings or oxygen contents can give very different values."], "caution": "Some of these results are doubtful; see the notes after them.", "substrate": {"formula": "Sr2TiO4", "space_group": "I4/mmm", "lattice_lengths_A": [3.881, 3.881, 12.579], "face": "(001)", "cells_in_the_ending": 1, "outer_planes_before_relaxing": "SrO, TiO₂ at 2.0 Å", "on_the_relaxed_bare_face": "each element's outermost atom lies at a depth of 0.0 Å for O, 0.2 Å for Sr and 1.9 Å for Ti", "hse06_gap_eV": 3.53, "r2scan_rvv10_gap_without_spin_orbit_coupling_eV": 2.43, "spin_orbit_coupling_included": true, "bare_ionisation_energy_eV": 4.86, "bare_electron_affinity_eV": 1.32}, "film": {"formula": "ThTe", "space_group": "Pm-3m", "lattice_lengths_A": [3.852, 3.852, 3.852], "face": "(100)", "cells_in_the_ending": 1, "outer_planes_before_relaxing": "Th, Te at 1.9 Å", "on_the_relaxed_bare_face": "each element's outermost atom lies at a depth of 0.0 Å for Th and 1.8 Å for Te", "note": "The lattice lengths are the unstrained crystal's, and the bare levels the strained film's.", "bare_work_function_eV": 4.0}, "fit": "1 cell of ThTe(100) on 1 of Sr₂TiO₄(001), with [001] along [010], in 15.1 Å² and 27 atoms; the film is strained by +0.8% and +0.8% in the plane and −0.5% along its normal", "values": {"electron_barrier_eV": -0.18, "hole_barrier_eV": 3.71, "work_of_separation_J_per_m2": 2.19, "shortest_distance_across_A": 2.2, "interface_dipole_eV": 2.85}, "standard_errors": {"electron_barrier_eV": 0.2, "hole_barrier_eV": 0.2, "interface_dipole_eV": 0.2}, "definitions": {"electron_barrier_eV": "The substrate's conduction edge less the Fermi level.", "hole_barrier_eV": "The Fermi level less the substrate's valence edge.", "work_of_separation_J_per_m2": "The energy to part the interface into two relaxed slabs, with the film still strained.", "shortest_distance_across_A": "The shortest distance between an atom of the substrate and one of the film.", "interface_dipole_eV": "How far joining raises the film's levels against the substrate's, from where a common vacuum level puts them.", "standard_errors": "Rough allowances for tied endings, a field in a slab, charge in r²SCAN's bands or a semimetal's gap on the k-mesh. They aren't statistical, and leave out the method's own error."}, "search": ["the learned potential PET-MAD, with D3's dispersion, relaxed 32 placings of 2 pairs of endings, and has a work of separation of 2.16 J/m² for this one", "Sr₂TiO₄ ends, before relaxing and in one cell of its face, in SrO, TiO₂ at 2.0 Å", "ThTe ends, before relaxing and in one cell of its face, in Th, Te at 1.9 Å"], "other_endings": [], "bonding": "shortest distance across 2.20 Å (Th–O, the film's atom first); contacts within 1.17 times their covalent radii and 0.7 Å of both atoms' shortest: Th–O 6.6 per nm² at 2.20 Å", "structure": {"cell_A": [[3.881, 0.0, 0.0], [0.0, 3.881, 0.0], [0.0, 0.0, 43.2]], "symbols": "O Sr Ti O O Sr O O Sr Ti O O Sr O O Sr Ti O O Sr O Te Th Te Th Te Th", "substrate_atoms": 21, "positions_from_the_learned_potential_A": [[3.87, 3.88, 7.29], [1.95, 1.95, 7.45], [0.0, 0.0, 9.23], [1.94, 0.0, 9.24], [3.88, 1.94, 9.24], [1.94, 1.94, 11.08], [3.88, 0.0, 11.24], [1.94, 1.94, 13.55], [0.0, 0.0, 13.71], [1.94, 1.94, 15.54], [0.0, 1.94, 15.54], [1.94, 0.0, 15.54], [0.0, 0.0, 17.37], [1.94, 1.94, 17.53], [0.0, 0.0, 19.87], [1.94, 1.94, 19.98], [0.0, 3.88, 21.78], [1.94, 0.0, 21.89], [0.0, 1.94, 21.9], [1.94, 1.94, 23.58], [0.01, 3.88, 24.05], [1.93, 1.93, 35.91], [3.87, 3.86, 34.21], [1.93, 1.93, 32.17], [3.87, 3.87, 30.29], [1.94, 1.93, 28.36], [0.0, 3.88, 26.26]], "relaxed_positions_A": [[3.87, 3.88, 7.29], [1.95, 1.95, 7.45], [0.0, 0.0, 9.23], [1.94, 0.0, 9.24], [3.88, 1.94, 9.24], [1.94, 1.94, 11.08], [3.88, 0.0, 11.24], [1.94, 1.94, 13.55], [0.0, 0.0, 13.71], [1.94, 1.94, 15.54], [0.0, 1.94, 15.54], [1.94, 0.0, 15.54], [0.0, 0.0, 17.37], [1.94, 1.94, 17.53], [0.0, -0.0, 19.85], [1.94, 1.94, 20.01], [0.0, 3.88, 21.75], [1.94, -0.0, 21.88], [0.0, 1.94, 21.88], [1.94, 1.94, 23.57], [0.0, 3.88, 24.03], [1.94, 1.94, 35.87], [3.88, 3.87, 34.17], [1.94, 1.94, 32.13], [3.88, 3.88, 30.24], [1.94, 1.94, 28.31], [-0.0, 3.88, 26.23]], "largest_force_eV_per_A": 0.02}, "notes_on_the_results": {"warnings": ["The Fermi level has reached r²SCAN's own conduction band, whose carriers hold it back, so the barriers are less sure. The edges are read just behind the relaxed atoms.", "A negative barrier's size isn't reliable, since the edges were corrected after the charge had settled, and the k-mesh misses the band's extremum. It means that there is little or no barrier, and that the other is about the gap."]}, "run_times": ["structure search with the learned potential PET-MAD and D3 (27 atoms): 106 s on 16 vCPUs (AMD EPYC).", "r²SCAN+rVV10 potentials and edges of a bulk crystal in our DFT code (7 atoms): 4 s on 16 vCPUs (AMD EPYC).", "HSE06 band edges of a bulk crystal in our DFT code (7 atoms): 5 s on 16 vCPUs (AMD EPYC).", "r²SCAN+rVV10 relaxation of a slab in our DFT code, 2 runs (21 to 27 atoms): 14 to 73 s each on 16 vCPUs (AMD EPYC, Intel Xeon).", "r²SCAN+rVV10 single point of a slab in our DFT code, 2 runs (21 to 27 atoms): 12 to 70 s each on 16 vCPUs (AMD EPYC, Intel Xeon).", "r²SCAN+rVV10 relaxation of a slab in our DFT code (6 atoms): 21 s on 16 vCPUs (AMD EPYC).", "r²SCAN+rVV10 single point of a slab in our DFT code (6 atoms): 26 s on 16 vCPUs (Intel Xeon)."]}